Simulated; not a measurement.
{"formula": "Cr3MoSe8", "space_group": "Pm", "property": "orbital make-up of the electronic states", "method": {"name": "r²SCAN+rVV10, with Löwdin's projections of the states", "program": "our DFT code", "known_error": "In our tests on 61 crystals, our DFT code and VASP agreed within 0.05 eV on a centre and 1 point on a share nine times in ten, but another choice of orbitals often changes a share by 10 to 60% of itself, and typically moves a centre by 0.1 eV, or by 0.3 for an early metal's d and 0.7 for a metal's p."}, "notes": ["Our DFT code projects the states on free atoms' orbitals, made orthogonal by Löwdin's method, and our own script averages over energy, so counts and shares are approximate.", "A shell's centre is the mean energy of the middle 80% of its filled states, over all its element's atoms, and its marks are the means around their 10% and 90% points. Its count includes its share of the bonds, so a formally empty shell has one too.", "Energies are from the Fermi level, and states are counted down to −17 eV. A shell may have gaps between its marks, so its centre is a mean and needn't be a level. Weight in a distant band can pull a mark far out, and the centre too.", "Densities of states are of both spins, and are converged to about 5%, except beside narrow peaks and in dips. Those at the Fermi level are averaged over about 0.1 eV, so beside a steep edge they take in its tail.", "The rest of the states lies in shells that aren't named, such as most elements' outer s, or in no orbital, as between the atoms. Most metals' empty p shells aren't projected on, so their neighbours' counts and shares take in part of that weight.", "These states are calculated without spin–orbit coupling, which would split Se 4p.", "The remaining notes are on the crystal's structure and ground state.", "r²SCAN+rVV10 can give a metal moments that are too large, or that the real one lacks, and can choose the wrong order."], "caution": "The crystal's structure or ground state is in some doubt; see the notes after the results.", "values": {"filled_shells": {"Cr 3d": {"electrons_per_atom": 5.0, "centre_eV": -2.29, "lower_mark_eV": -5.6, "upper_mark_eV": -0.7}, "Mo 4d": {"electrons_per_atom": 5.2, "centre_eV": -2.93, "lower_mark_eV": null, "upper_mark_eV": -0.6}, "Se 4p": {"electrons_per_atom": 4.3, "centre_eV": -3.2, "lower_mark_eV": -5.4, "upper_mark_eV": -1.1}}, "states_at_the_fermi_level_per_eV_per_atom": 0.1, "mean_states_per_eV_per_atom_in_ranges_from_the_fermi_level": {"−1.5 to 0 eV": 0.69, "−0.3 to 0 eV": 0.13, "0 to 0.3 eV": 0.24, "0 to 1.5 eV": 0.29}, "shares_at_the_fermi_level_percent": {"Cr 3d": 43, "Se 4p": 38, "Mo 4d": 15, "the rest": 4}, "states_at_the_fermi_level_per_eV_per_atom_of_its_element": {"Cr 3d": 0.18, "Mo 4d": 0.19, "Se 4p": 0.06}}, "structure": {"cell": {"a": 5.705, "b": 3.318, "c": 12.985, "beta": 98.38}, "sites": [["Cr", "1a", 0, 0, 0], ["Cr", "1a", 0.5044, 0, 0.5003], ["Cr", "1b", 0.5001, 0.5, 0.0004], ["Mo", "1b", 0.9982, 0.5, 0.5002], ["Se", "1a", 0.1307, 0, 0.3745], ["Se", "1a", 0.2142, 0, 0.6262], ["Se", "1a", 0.6256, 0, 0.8785], ["Se", "1a", 0.7067, 0, 0.1226], ["Se", "1b", 0.1255, 0.5, 0.878], ["Se", "1b", 0.2059, 0.5, 0.122], ["Se", "1b", 0.6175, 0.5, 0.3761], ["Se", "1b", 0.7, 0.5, 0.6246]], "relaxed_in": "r²SCAN+rVV10", "starting_structure": "a guess, made by putting other elements into another crystal's structure, and relaxing or resizing it with learned potentials"}, "ground_state": {"method": "r²SCAN+rVV10", "program": "our DFT code", "energy_above_hull_meV_per_atom": 129, "magnetic_order": "antiferromagnetic"}, "notes_on_the_results": {"notes": ["Part of Mo 4d lies far down, among the s bands, which pull its lower mark down to −7.5 eV, so that isn't given as a value.", "Within 1.5 eV of the Fermi level the density of states, per eV and atom and averaged over about 0.1 eV, is highest (1.37) at the lower end of that range. Within 1.5 eV of the Fermi level it is lowest (0.093) at −0.05 eV.", "The remaining notes are on the crystal's structure and ground state.", "The crystal's relaxation moved far from the starting structure.", "Another structure of this formula, one built by analogy in space group P-6m2, lies 5 meV per atom below the crystal.", "The ground state's bands, in r²SCAN+rVV10, touch or overlap only slightly, and that functional can close a real gap."]}, "run_times": {"this_property": ["Our DFT code, r²SCAN+rVV10 single point with density of states (24 atoms, 126 k-points, 600-point k-mesh for the density of states, spin-polarised): 9.2 min on 16 vCPUs (AMD EPYC)."]}}